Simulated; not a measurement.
{"formula": "Cm2GeMoO8", "space_group": "I-4", "property": "Bader charges", "method": {"name": "r²SCAN, with Bader's analysis of the density", "program": "our DFT code", "known_error": "In our tests on over 100 crystals, our DFT code's and VASP's mean charges of an element differed by 0.01 e in the median, and by about 0.3 e at most, in perchlorates, where our DFT code's match a calculation with all the electrons."}, "notes": ["Sites are numbered by element in the order of the structure's list, and are given only where an element's atoms differ by 0.05 e or more.", "A Bader charge is not an oxidation state: in a salt it's usually smaller, and in an alloy it also counts how the atoms share the space.", "Our own script averages the atoms' charges, and gives any maximum of the density on a bond between two like atoms of a non-metal or metalloid to those atoms.", "The values leave out spin–orbit coupling.", "The remaining notes are on the crystal's structure and ground state.", "Nearly all the compounds of Cm from which the hull is built are copies of like elements' compounds, so a missing competing phase is likelier than usual.", "The gap in r²SCAN is typically 20 to 30% too narrow, by our tests.", "With spin–orbit coupling a gap in r²SCAN is usually too narrow, so it needn't be nearer the real one than the gap without.", "r²SCAN can choose the wrong magnetic order, or give one to a crystal that really has none."], "structure": {"cell": {"a": 5.199, "c": 11.376}, "sites": [["Cm", "2a", 0, 0, 0], ["Cm", "2c", 0, 0.5, 0.25], ["Ge", "2b", 0, 0, 0.5], ["Mo", "2d", 0, 0.5, 0.75], ["O", "8g", 0.1479, 0.2466, 0.8305], ["O", "8g", 0.1591, 0.7609, 0.4148]], "relaxed_in": "r²SCAN", "starting_structure": "a guess, made by putting other elements into another crystal's structure, with its cell estimated from like compounds, by learned potentials and a fit to DFT's volumes"}, "values": {"mean_charges_e": {"Cm": 2.23, "Ge": 2.44, "Mo": 2.79, "O": -1.21}, "charges_of_unlike_sites_e": {"O1": -1.09, "O2": -1.33}, "mean_basin_volumes_Å3": {"Cm": 16.2, "Ge": 7.4, "Mo": 9.5, "O": 13.1}}, "ground_state": {"method": "r²SCAN", "program": "our DFT code", "energy_above_hull_meV_per_atom": 0, "magnetic_order": "ferrimagnetic"}, "notes_on_the_results": {"notes": ["The remaining notes are on the crystal's structure and ground state.", "Its opposed Cm moments are equal, as in an antiferromagnet, and it counts as ferrimagnetic only because no symmetry relates their sites."]}, "run_times": {"this_property": ["Our DFT code, r²SCAN single point with Bader charges (12 atoms, 256 k-points, spin-polarised): 1.9 min on 4 vCPUs (Intel Xeon)."]}}